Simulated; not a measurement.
{"material": "Pnma Ni₂Si(001) on Pnma Ca₂Sn(100)", "family": "metals on semiconductors and insulators", "design": {"substrate": "Ca2Sn", "film": "Ni2Si", "fit": 1}, "method": "One abrupt interface between two stoichiometric slabs in vacuum, at 0 K, with the film strained to the substrate. Indices are on the axes of each space group's standard setting. Each crystal was relaxed beforehand in r²SCAN+rVV10 in VASP. The learned potential PET-MAD ranked its faces and endings, and with D3 chose the arrangement, and but for magnetic metals and some other magnets set the film's thinning and inner displacements and each slab's far face, which DFT holds as they are. r²SCAN+rVV10 in our DFT code (PAW, 480 eV, dipole correction) relaxed up to 6 Å on each side of the interface, and the same atoms of each slab alone, for up to three pairs of endings. The values are those of the pair with the highest work of separation less the cost of its two cuts, which is the potential's less what the bare slabs gain in DFT. Band edges are those of the unstrained bulk crystals in HSE06, plus any spin–orbit shift from r²SCAN in VASP, lined up by the atoms' potentials in each slab's middle, and followed to the interface along any field there.", "check_against_measurements": {"summary": "The barriers were compared with published measurements on 249 pairs, whatever face was measured and with a pair's two barriers related by its measured gap, and were 0.45 eV off for electrons and 0.53 for holes (root mean square), with the largest misses on wide gaps. Their differences between two substrates under one metal beat predicting none, though for electrons only narrowly without the gaps of over 5 eV, but those between two metals on one substrate didn't: they were 0.44 eV off against 0.38, though 70% of those measured at 0.2 eV or more had the right sign. The works were compared with those of 62 pairs, mostly from liquid drops on ceramics or glass and then raised by 28% (the median by which the solid metals' calculated surface energies exceed their liquids' measured surface tensions), and were 0.76 J/m² too high on average, most of all on nitrides, SiC and diamond, and their differences were worse than predicting none (1.04 against 0.54 J/m²). The dipole is unchecked. Where two metals' barriers were calculated to differ by 0.65 eV or more, the measured difference was typically a third of that, so a ranking of metals is the calculation's, and may not hold in real contacts. The 25 electron barriers that were calculated at 0.6 eV or less, with 1.5 eV or more for holes, were 0.5 eV too low on average. About a fifth of the library was added after this comparison: most of its magnets, ordered alloys and semimetals, every crystal of over 24 atoms, and those with Pr, Nd or a noble gas. Eleven electron barriers with those metals, seven of them Cr's, were then 0.77 eV off, or 0.43 without Cr on BN, which was 2.2 eV too low. Three more were stopped unfinished.", "properties": {"electron barrier": {"bar": "missed, with an error in a change of substrate of 0.63 eV, against a bar of 0.40 and 1.31 for predicting no change", "least_change_taken_as_resolved": "0.65 eV"}, "hole barrier": {"bar": "missed, with an error in a change of substrate of 0.80 eV, against a bar of 0.40 and 1.71 for predicting no change", "least_change_taken_as_resolved": "0.8 eV"}}, "failed": {"a barrier's change between two metals on one substrate": "an error of 0.44 eV, against a bar of 0.40 and 0.38 for predicting no change", "work of separation": "an error in a change of 1.04 J/m², against a bar of 0.45 and 0.54 for predicting no change"}}, "known_limit": "Against measurements of liquid metals on crystals with a gap, this method's works of separation did worse than predicting no change. They are those of ideal, clean faces, and can be many times the measured ones, above all on diamond, SiC and nitrides.", "warnings": ["Nothing tests how far the two crystals would react in time, or whether this interface could be grown. Other faces, endings or oxygen contents can give very different values."], "substrate": {"formula": "Ca2Sn", "space_group": "Pnma", "lattice_lengths_A": [7.907, 5.04, 9.531], "face": "(100)", "cells_in_the_ending": 1, "outer_planes_before_relaxing": "Ca, Ca at 1.1 Å, Sn₂ at 1.8 Å, Ca at 2.5 Å", "on_the_relaxed_bare_face": "each element's outermost atom lies at a depth of 0.0 Å for Ca and 1.1 Å for Sn", "hse06_gap_eV": 0.38, "r2scan_rvv10_gap_without_spin_orbit_coupling_eV": 0.31, "spin_orbit_coupling_included": true, "bare_ionisation_energy_eV": 2.44, "bare_electron_affinity_eV": 2.06}, "film": {"formula": "Ni2Si", "space_group": "Pnma", "lattice_lengths_A": [4.913, 3.698, 6.996], "face": "(001)", "cells_in_the_ending": 1, "outer_planes_before_relaxing": "Ni, Si at 0.6 Å, Ni at 1.0 Å, Ni at 1.9 Å", "on_the_relaxed_bare_face": "each element's outermost atom lies at a depth of 0.0 Å for Ni and 0.4 Å for Si", "note": "The lattice lengths are the unstrained crystal's, and the bare levels the strained film's.", "bare_work_function_eV": 4.69}, "fit": "5 cells of Ni₂Si(001) on 2 of Ca₂Sn(100), with [100] along [010], in 96.1 Å² and 192 atoms; the film is strained by +3.1% and +2.6% in the plane and −1.9% along its normal", "values": {"electron_barrier_eV": 0.2, "hole_barrier_eV": 0.18, "work_of_separation_J_per_m2": 2.04, "shortest_distance_across_A": 2.47, "interface_dipole_eV": 2.43}, "standard_errors": {}, "definitions": {"electron_barrier_eV": "The substrate's conduction edge less the Fermi level.", "hole_barrier_eV": "The Fermi level less the substrate's valence edge.", "work_of_separation_J_per_m2": "The energy to part the interface into two relaxed slabs, with the film still strained.", "shortest_distance_across_A": "The shortest distance between an atom of the substrate and one of the film.", "interface_dipole_eV": "How far joining raises the film's levels against the substrate's, from where a common vacuum level puts them."}, "search": ["the learned potential PET-MAD, with D3's dispersion, relaxed 48 placings of 3 pairs of endings, and has a work of separation of 2.24 J/m² for this one", "Ca₂Sn ends, before relaxing and in one cell of its face, in Ca, Ca at 1.1 Å, Sn₂ at 1.8 Å, Ca at 2.5 Å", "Ni₂Si ends, before relaxing and in one cell of its face, in Ni, Si at 0.6 Å, Ni at 1.0 Å, Ni at 1.9 Å"], "other_endings": ["in the same DFT with Ni₂Si ending in Ni, Si at 0.4 Å, Ni at 1.0 Å, Ni at 1.6 Å, which ranks 0.47 J/m² behind: electron barrier 0.33 eV, hole barrier 0.05 eV, dipole +2.24 eV and work of separation 1.67 J/m², with a bare work function of 4.62 eV for Ni₂Si and Ni–Ca nearest across (its joined cell's furthest atom, of Ni, moved 0.95 Å; less sure, for charge in r²SCAN's own bands)", "in the same DFT with Ni₂Si ending in Si, Ni at 0.4 Å, Ni at 1.2 Å, Si at 1.6 Å, which ranks 0.49 J/m² behind: electron barrier 0.28 eV, hole barrier 0.10 eV, dipole +2.61 eV and work of separation 1.64 J/m², with a bare work function of 4.94 eV for Ni₂Si and Ni–Ca nearest across (its joined cell's furthest atom, of Ca, moved 0.98 Å)"], "bonding": "shortest distance across 2.47 Å (Ni–Ca, the film's atom first); contacts within 1.17 times their covalent radii and 0.7 Å of both atoms' shortest: Ni–Ca 18.7 per nm² at 2.47–3.40 Å, Ni–Sn 7.3 per nm² at 2.64–2.82 Å, Si–Ca 7.3 per nm² at 2.90–3.23 Å", "structure": {"cell_A": [[5.04, 0.0, 0.0], [0.0, 19.063, 0.0], [0.0, 0.0, 50.4]], "symbols": "Ca Ca Sn Sn Ca Ca Ca Ca Sn Sn Ca Ca Ca Ca Sn Sn Ca Ca Ca Ca Sn Sn Ca Ca Ca Ca Sn Sn Ca Ca Ca Ca Sn Sn Ca Ca Ca Ca Sn Sn Ca Ca Ca Ca Sn Sn Ca Ca Ca Ca Sn Sn Ca Ca Ca Ca Sn Sn Ca Ca Ca Ca Sn Sn Ca Ca Ca Ca Sn Sn Ca Ca Ni Si Ni Ni Si Ni Ni Si Ni Ni Si Ni Ni Si Ni Ni Si Ni Ni Si Ni Ni Si Ni Ni Si Ni Ni Si Ni Ni Si Ni Ni Si Ni Ni Si Ni Ni Si Ni Ni Si Ni Ni Si Ni Ni Si Ni Ni Si Ni Ni Si Ni Ni Si Ni Ni Si Ni Ni Si Ni Ni Si Ni Ni Si Ni Ni Si Ni Ni Si Ni Ni Si Ni Ni Si Ni Ni Si Ni Ni Si Ni Ni Si Ni Ni Si Ni Ni Si Ni Ni Si Ni Ni Si Ni Ni Si Ni Ni Si Ni Ni Si Ni Ni Si Ni Ni Si Ni", "substrate_atoms": 72, "positions_from_the_learned_potential_A": [[1.26, 7.79, 7.2], [1.26, 4.0, 7.68], [3.78, 5.95, 8.33], [1.26, 1.11, 8.75], [3.78, 9.01, 9.44], [3.79, 3.03, 10.32], [1.26, 6.54, 10.79], [1.26, 0.69, 11.88], [3.78, 8.49, 12.59], [1.26, 3.72, 12.6], [3.78, 5.44, 13.33], [3.78, 1.75, 14.39], [1.26, 7.78, 14.75], [1.26, 4.09, 15.81], [3.78, 5.81, 16.54], [1.26, 1.04, 16.55], [3.78, 8.85, 17.28], [3.78, 3.01, 18.34], [1.26, 6.52, 18.7], [1.26, 0.68, 19.76], [3.78, 8.49, 20.5], [1.26, 3.72, 20.5], [3.78, 5.44, 21.23], [3.78, 1.75, 22.3], [1.26, 7.78, 22.66], [1.26, 4.09, 23.72], [3.78, 5.81, 24.45], [1.26, 1.04, 24.46], [3.82, 8.8, 25.31], [3.73, 2.96, 26.04], [1.19, 6.4, 26.67], [1.18, 0.47, 27.83], [4.08, 8.41, 28.57], [1.1, 3.67, 28.31], [3.61, 5.47, 29.13], [3.64, 1.99, 29.39], [1.26, 17.32, 7.2], [1.26, 13.53, 7.68], [3.78, 15.48, 8.33], [1.26, 10.64, 8.75], [3.78, 18.54, 9.44], [3.79, 12.56, 10.32], [1.26, 16.07, 10.79], [1.26, 10.22, 11.88], [3.78, 18.02, 12.59], [1.26, 13.26, 12.6], [3.78, 14.97, 13.33], [3.78, 11.28, 14.39], [1.26, 17.31, 14.75], [1.26, 13.62, 15.81], [3.78, 15.34, 16.54], [1.26, 10.57, 16.55], [3.78, 18.39, 17.28], [3.78, 12.55, 18.34], [1.26, 16.05, 18.7], [1.26, 10.21, 19.76], [3.78, 18.02, 20.5], [1.26, 13.26, 20.5], [3.78, 14.97, 21.23], [3.78, 11.28, 22.3], [1.26, 17.31, 22.66], [1.26, 13.62, 23.72], [3.78, 15.34, 24.45], [1.26, 10.57, 24.46], [3.77, 18.38, 25.29], [3.8, 12.44, 25.86], [1.27, 16.04, 26.53], [1.42, 10.04, 27.63], [3.72, 17.91, 28.69], [1.29, 13.14, 27.72], [3.8, 14.85, 28.8], [3.87, 11.58, 29.19], [3.44, 9.5, 43.2], [4.61, 7.59, 42.78], [1.93, 7.59, 42.42], [0.3, 9.5, 41.66], [2.51, 9.5, 41.21], [3.82, 7.6, 40.56], [1.29, 7.6, 39.99], [0.02, 9.51, 39.38], [2.77, 9.5, 38.99], [4.48, 7.61, 38.18], [2.18, 7.58, 37.83], [0.92, 9.5, 37.19], [3.44, 9.5, 36.56], [4.7, 7.59, 35.93], [1.97, 7.59, 35.57], [0.24, 9.47, 34.77], [2.53, 9.49, 34.37], [3.82, 7.6, 33.7], [1.3, 7.63, 33.12], [4.98, 9.45, 32.55], [2.74, 9.51, 32.06], [4.43, 7.58, 31.17], [2.09, 7.59, 30.83], [0.8, 9.45, 30.43], [3.44, 5.69, 43.2], [4.61, 3.78, 42.78], [1.93, 3.78, 42.42], [0.3, 5.69, 41.66], [2.51, 5.69, 41.21], [3.82, 3.78, 40.56], [1.29, 3.78, 39.99], [0.02, 5.69, 39.38], [2.77, 5.68, 38.99], [4.48, 3.79, 38.18], [2.18, 3.77, 37.83], [0.92, 5.69, 37.19], [3.44, 5.69, 36.56], [4.7, 3.77, 35.93], [1.96, 3.78, 35.6], [0.23, 5.7, 34.73], [2.53, 5.69, 34.4], [3.76, 3.78, 33.78], [1.24, 3.77, 33.26], [0.08, 5.74, 32.46], [2.85, 5.77, 32.13], [4.49, 3.8, 31.42], [2.16, 3.82, 31.18], [1.03, 5.6, 30.36], [3.44, 1.87, 43.2], [4.61, 19.03, 42.78], [1.93, 19.03, 42.42], [0.3, 1.88, 41.66], [2.51, 1.88, 41.21], [3.82, 19.03, 40.56], [1.29, 19.03, 39.99], [0.02, 1.88, 39.38], [2.77, 1.87, 38.99], [4.48, 19.04, 38.18], [2.18, 19.02, 37.83], [0.92, 1.87, 37.19], [3.44, 1.88, 36.56], [4.7, 19.02, 35.93], [1.97, 19.02, 35.59], [0.24, 1.85, 34.75], [2.54, 1.86, 34.43], [3.82, 19.01, 33.7], [1.3, 19.0, 33.19], [0.04, 1.81, 32.49], [2.82, 1.82, 32.18], [4.49, 18.99, 31.17], [1.99, 19.04, 30.94], [1.05, 1.99, 30.45], [3.44, 17.12, 43.2], [4.61, 15.22, 42.78], [1.93, 15.22, 42.42], [0.3, 17.13, 41.66], [2.51, 17.13, 41.21], [3.82, 15.22, 40.56], [1.29, 15.22, 39.99], [0.02, 17.13, 39.38], [2.77, 17.12, 38.99], [4.48, 15.23, 38.18], [2.18, 15.21, 37.83], [0.92, 17.12, 37.19], [3.44, 17.13, 36.56], [4.7, 15.21, 35.93], [1.97, 15.23, 35.61], [0.23, 17.13, 34.73], [2.55, 17.12, 34.37], [3.77, 15.21, 33.77], [1.26, 15.24, 33.28], [0.08, 17.14, 32.43], [2.79, 17.15, 32.07], [4.45, 15.23, 31.4], [1.94, 15.25, 31.1], [0.94, 17.12, 30.19], [3.44, 13.31, 43.2], [4.61, 11.41, 42.78], [1.93, 11.41, 42.42], [0.3, 13.31, 41.66], [2.51, 13.31, 41.21], [3.82, 11.41, 40.56], [1.29, 11.41, 39.99], [0.02, 13.32, 39.38], [2.77, 13.31, 38.99], [4.48, 11.42, 38.18], [2.18, 11.4, 37.83], [0.92, 13.31, 37.19], [3.44, 13.31, 36.56], [4.7, 11.4, 35.93], [1.96, 11.39, 35.64], [0.21, 13.32, 34.75], [2.51, 13.31, 34.41], [3.73, 11.4, 33.85], [1.24, 11.39, 33.35], [0.08, 13.36, 32.48], [2.78, 13.3, 32.12], [4.45, 11.42, 31.6], [1.74, 11.4, 31.13], [0.97, 13.38, 30.32]], "relaxed_positions_A": [[1.26, 7.79, 7.2], [1.26, 4.0, 7.68], [3.78, 5.95, 8.33], [1.26, 1.11, 8.75], [3.78, 9.01, 9.44], [3.79, 3.03, 10.32], [1.26, 6.54, 10.79], [1.26, 0.69, 11.88], [3.78, 8.49, 12.59], [1.26, 3.72, 12.6], [3.78, 5.44, 13.33], [3.78, 1.75, 14.39], [1.26, 7.78, 14.75], [1.26, 4.09, 15.81], [3.78, 5.81, 16.54], [1.26, 1.04, 16.55], [3.78, 8.85, 17.28], [3.78, 3.01, 18.34], [1.26, 6.52, 18.7], [1.26, 0.68, 19.76], [3.78, 8.49, 20.5], [1.26, 3.72, 20.5], [3.78, 5.44, 21.23], [3.78, 1.75, 22.3], [1.26, 7.78, 22.66], [1.26, 4.09, 23.72], [3.78, 5.81, 24.45], [1.26, 1.04, 24.46], [3.82, 8.79, 25.34], [3.72, 2.98, 26.08], [1.18, 6.39, 26.7], [1.16, 0.49, 27.87], [4.11, 8.4, 28.55], [1.08, 3.67, 28.36], [3.61, 5.48, 29.13], [3.64, 2.0, 29.4], [1.26, 17.32, 7.2], [1.26, 13.53, 7.68], [3.78, 15.48, 8.33], [1.26, 10.64, 8.75], [3.78, 18.54, 9.44], [3.79, 12.56, 10.32], [1.26, 16.07, 10.79], [1.26, 10.22, 11.88], [3.78, 18.02, 12.59], [1.26, 13.26, 12.6], [3.78, 14.97, 13.33], [3.78, 11.28, 14.39], [1.26, 17.31, 14.75], [1.26, 13.62, 15.81], [3.78, 15.34, 16.54], [1.26, 10.57, 16.55], [3.78, 18.39, 17.28], [3.78, 12.55, 18.34], [1.26, 16.05, 18.7], [1.26, 10.21, 19.76], [3.78, 18.02, 20.5], [1.26, 13.26, 20.5], [3.78, 14.97, 21.23], [3.78, 11.28, 22.3], [1.26, 17.31, 22.66], [1.26, 13.62, 23.72], [3.78, 15.34, 24.45], [1.26, 10.57, 24.46], [3.77, 18.41, 25.32], [3.81, 12.44, 25.91], [1.3, 16.02, 26.53], [1.44, 10.03, 27.68], [3.68, 17.9, 28.77], [1.31, 13.14, 27.8], [3.83, 14.84, 28.79], [3.9, 11.56, 29.22], [3.46, 9.51, 43.22], [4.64, 7.6, 42.81], [1.95, 7.6, 42.44], [0.33, 9.51, 41.68], [2.53, 9.51, 41.24], [3.84, 7.6, 40.59], [1.32, 7.6, 40.01], [0.04, 9.51, 39.4], [2.8, 9.51, 39.01], [4.51, 7.61, 38.2], [2.2, 7.59, 37.85], [0.94, 9.51, 37.21], [3.46, 9.51, 36.59], [4.73, 7.6, 35.95], [1.98, 7.6, 35.59], [0.24, 9.48, 34.79], [2.51, 9.5, 34.38], [3.82, 7.6, 33.74], [1.29, 7.65, 33.1], [4.94, 9.46, 32.58], [2.71, 9.5, 32.06], [4.42, 7.58, 31.18], [2.09, 7.6, 30.81], [0.77, 9.43, 30.47], [3.46, 5.7, 43.22], [4.64, 3.79, 42.81], [1.95, 3.79, 42.44], [0.33, 5.7, 41.68], [2.53, 5.7, 41.24], [3.84, 3.79, 40.59], [1.32, 3.79, 40.01], [0.04, 5.7, 39.4], [2.8, 5.69, 39.01], [4.51, 3.8, 38.2], [2.2, 3.78, 37.85], [0.94, 5.69, 37.21], [3.46, 5.7, 36.59], [4.73, 3.78, 35.95], [1.96, 3.79, 35.63], [0.25, 5.71, 34.75], [2.53, 5.7, 34.42], [3.78, 3.79, 33.84], [1.25, 3.79, 33.24], [0.04, 5.75, 32.5], [2.83, 5.78, 32.17], [4.5, 3.81, 31.43], [2.2, 3.82, 31.2], [1.02, 5.59, 30.43], [3.46, 1.88, 43.22], [4.64, 19.04, 42.81], [1.95, 19.04, 42.44], [0.33, 1.88, 41.68], [2.53, 1.88, 41.24], [3.84, 19.04, 40.59], [1.32, 19.04, 40.01], [0.04, 1.89, 39.4], [2.8, 1.88, 39.01], [4.51, 19.05, 38.2], [2.2, 19.03, 37.85], [0.94, 1.88, 37.21], [3.46, 1.88, 36.59], [4.73, 19.03, 35.95], [1.98, 19.02, 35.61], [0.25, 1.86, 34.76], [2.53, 1.87, 34.46], [3.81, 19.02, 33.75], [1.28, 19.0, 33.17], [0.02, 1.83, 32.53], [2.82, 1.83, 32.22], [4.5, 19.0, 31.21], [2.01, 19.06, 30.95], [1.04, 2.01, 30.5], [3.46, 17.13, 43.22], [4.64, 15.23, 42.81], [1.95, 15.23, 42.44], [0.33, 17.14, 41.68], [2.53, 17.13, 41.24], [3.84, 15.23, 40.59], [1.32, 15.23, 40.01], [0.04, 17.14, 39.4], [2.8, 17.13, 39.01], [4.51, 15.24, 38.2], [2.2, 15.22, 37.85], [0.94, 17.13, 37.21], [3.46, 17.13, 36.59], [4.73, 15.22, 35.95], [1.98, 15.24, 35.64], [0.24, 17.13, 34.75], [2.53, 17.13, 34.39], [3.77, 15.22, 33.84], [1.26, 15.24, 33.26], [0.02, 17.14, 32.47], [2.75, 17.17, 32.09], [4.4, 15.24, 31.43], [1.97, 15.26, 31.1], [0.9, 17.14, 30.25], [3.46, 13.32, 43.22], [4.64, 11.41, 42.81], [1.95, 11.42, 42.44], [0.33, 13.32, 41.68], [2.53, 13.32, 41.24], [3.84, 11.42, 40.59], [1.32, 11.42, 40.01], [0.04, 13.33, 39.4], [2.8, 13.32, 39.01], [4.51, 11.43, 38.2], [2.2, 11.41, 37.85], [0.94, 13.32, 37.21], [3.46, 13.32, 36.59], [4.73, 11.41, 35.95], [1.97, 11.4, 35.67], [0.23, 13.32, 34.78], [2.5, 13.32, 34.44], [3.74, 11.41, 33.92], [1.24, 11.4, 33.34], [0.01, 13.36, 32.55], [2.75, 13.3, 32.16], [4.41, 11.42, 31.63], [1.72, 11.4, 31.13], [0.93, 13.39, 30.4]], "largest_force_eV_per_A": 0.015}, "run_times": ["structure search with the learned potential PET-MAD and D3 (192 atoms): 384 s on 16 vCPUs (AMD EPYC).", "r²SCAN+rVV10 potentials and edges of a bulk crystal in our DFT code (12 atoms): 7 s on 16 vCPUs (AMD EPYC).", "HSE06 band edges of a bulk crystal in our DFT code (12 atoms): 13 s on 16 vCPUs (AMD EPYC).", "r²SCAN+rVV10 relaxation of a slab in our DFT code, 7 runs (72 to 192 atoms): 104 to 1,855 s each on 16 vCPUs (Intel Xeon).", "r²SCAN+rVV10 single point of a slab in our DFT code, 3 runs (192 atoms): 249 to 393 s each on 60 vCPUs (Intel Xeon).", "r²SCAN+rVV10 single point of a slab in our DFT code, 4 runs (72 to 120 atoms): 118 to 221 s each on 16 vCPUs (Intel Xeon)."]}